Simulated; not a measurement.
{"formula": "Sr2Ir3Al9", "space_group": "Cmcm", "property": "plasma frequency and Fermi velocity", "method": {"name": "r²SCAN", "program": "The DFT code and BoltzTraP2 26.3.1", "known_error": "In our tests on 28 metals, its plasma frequencies missed the measured ones by 13% in the median and were mostly too high, most of all in the magnets Fe and FeSn, at 1.7 and 2.6 times the measured."}, "notes": ["BoltzTraP2 interpolated the bands from 1341 irreducible k-points. The sums over the Fermi surface are at 300 K, without spin–orbit coupling. The plasma frequency is Drude's, unscreened. All electrons are taken to have one mean free path λ, which isn't calculated. Correlations that make electrons heavier are left out."], "structure": {"cell": {"a": 13.148, "b": 7.753, "c": 9.725}, "sites": [["Sr", "8g", 0.1524, 0.1806, 0.25], ["Ir", "4a", 0, 0, 0], ["Ir", "8e", 0.3325, 0, 0], ["Al", "4c", 0, 0.8729, 0.25], ["Al", "8f", 0, 0.3309, -0.0005], ["Al", "8g", 0.1119, 0.5779, 0.25], ["Al", "16h", 0.1701, 0.1621, 0.5703]], "relaxed_in": "r²SCAN", "starting_structure": "a guess, made by putting other elements into another crystal's structure, and relaxing or resizing it with learned potentials"}, "values": {"plasma_frequency_eV": 3.15, "rms_fermi_velocity_1e5_m_per_s": 4.95, "resistivity_times_mean_free_path_1e-16_ohm_m2": 25.9, "lowest_plasma_frequency_eV": 1.43, "highest_plasma_frequency_eV": 3.84, "resistivity_times_mean_free_path_along_best_axis_1e-16_ohm_m2": 17.4, "resistivity_times_mean_free_path_along_worst_axis_1e-16_ohm_m2": 110}, "ground_state": {"method": "r²SCAN", "program": "dft", "energy_above_hull_meV_per_atom": 0, "magnetic_order": "none"}, "notes_on_the_results": {"notes": ["The plasma frequency is 3.84 eV along b, 3.61 along a and 1.43 along c, with a root mean square of 3.15. On their own k-mesh, these sums have 0.28 states per eV and atom at the Fermi level.", "The resistivity times λ is 17.4 × 10⁻¹⁶ Ω m² along b, 20.3 along a and 110 along c, with a harmonic mean of 25.9."]}, "run_times": {"this_property": ["r²SCAN single point with band energies, 10 runs (28 atoms, 96 k-points): from 13 s (bands at 34 k-points) to 62 s (bands at 670 k-points) on 16 vCPUs (AMD EPYC), summing to 7.1 min.", "BoltzTraP2, band interpolation and Boltzmann transport, 5 runs (28 atoms, 8 bands): from 3 s (34 irreducible k-points) to 12 s (1,341 irreducible k-points) on 4 vCPUs (AMD EPYC), summing to 26 s.", "Together these used 1.9 vCPU-hours."]}}